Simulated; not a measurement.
{"series": "Core-level shifts of the host's atoms around a guest on a site of Al next to Hf on a site of Al in α-Al₂O₃", "what_changes": "the guest and the charge, and with them at times the shape or the kind of site", "about": "These values are gathered from the members' own records, and the series may have further members that aren't given here. A pair of members is compared in the methods that have both. The methods disagree on it if two put it in opposite orders, each by more than any stated margin, and it's otherwise too close to tell if one is within that margin. Signs are counted likewise. A percentage is null where the mean size is within the margin. Agreement between methods doesn't show that they're right.", "quantities": [{"quantity": "the O 1s shift of any O that is bonded to H, or else of the defect's own O, or else of the one whose bonds it changes most, or if our count of bonds finds none, of the one within 5.5 Å that has the largest initial-state shift, against its own site in the perfect crystal (or, if it's on none, the mean of the sites), in eV", "methods_and_checks": ["Each is a ΔSCF shift in VASP, with a whole core hole, on r²SCAN's structure in a cell of 190 sites, and is positive for a higher binding energy. A small v is a vacancy. This method missed its lab check: r²SCAN's shifts of hosts' atoms were a mean 56% off those measured for the same bonds at surfaces, at interfaces and in films, mostly too large at charged defects and too small at neutral ones, and its shifts of guests were 89% off. That of Si–H in silicon had the wrong sign, and no metal's line was checked."], "members": [{"member": "C_Al–Hf_Al(+2)", "note": "The O is on or near a site of its own, 1.3 Å from the nearest part of the defect, and has 1 C at 1.30 Å and 1 Al at 2.01 Å.", "r²SCAN": 3.15, "HSE06": 3.15, "PBEsol": 3.0}, {"member": "Ca_Al–Hf_Al(-2)", "note": "The O is on or near a site of its own, 2.1 Å from the nearest part of the defect, and has 2 Al at 1.82 Å, 1 Ca at 2.08 Å and 1 Hf at 2.09 Å.", "r²SCAN": -2.02, "HSE06": -1.97, "PBEsol": -1.9}, {"member": "Ca_Al–Hf_Al(0)", "note": "The O is on or near a site of its own, 2.1 Å from the nearest part of the defect, and has 2 Al at 1.84 to 1.86 Å, 1 Hf at 2.06 Å and 1 Ca at 2.36 Å. Another O's initial-state shift in r²SCAN is the other way, +0.36 eV against this one's -0.12.", "r²SCAN": -0.38, "HSE06": -0.35, "PBEsol": -0.38}, {"member": "Ga_Al–Hf_Al(+1)", "note": "The O is on or near a site of its own, 2.1 Å from the nearest part of the defect, and has 2 Al at 1.87 to 1.88 Å, 1 Ga at 2.11 Å and 1 Hf at 2.11 Å.", "r²SCAN": 0.35, "HSE06": 0.39, "PBEsol": 0.33}, {"member": "Ga_Al–Hf_Al(-1)", "note": "The O is on or near a site of its own, 2.0 Å from the nearest part of the defect, and has 2 Al at 1.77 to 1.78 Å and 1 Hf at 2.03 Å.", "r²SCAN": -1.62, "HSE06": -1.61, "PBEsol": -1.53}, {"member": "Ge_Al–Hf_Al(0)", "note": "The O is on or near a site of its own, 2.0 Å from the nearest part of the defect, and has 2 Al at 1.78 to 1.79 Å and 1 Hf at 2.04 Å. Another O's initial-state shift in r²SCAN is the other way, +0.63 eV against this one's -0.61.", "r²SCAN": -0.97, "HSE06": -0.95, "PBEsol": -0.91}, {"member": "Hf_Al–Hf_Al(-2)", "note": "The O is on or near a site of its own, 2.0 Å from the nearest part of the defect, and has 2 Al at 1.72 to 1.84 Å and 2 Hf at 2.02 Å.", "r²SCAN": -1.54, "HSE06": -1.48, "PBEsol": -1.42}], "agreement": {"margin": 0.1, "all methods": {"on_each_member's_sign": {"agree": 7, "disagree": 0}, "on_each_pair's_order": {"agree": 20, "disagree": 0, "too_close_to_tell": 1}}, "HSE06 against r²SCAN": {"on_each_member's_sign": {"agree": 7, "disagree": 0}, "on_each_pair's_order": {"agree": 20, "disagree": 0, "too_close_to_tell": 1}, "mean_difference": 0.03, "mean_absolute_difference_as_percent_of_the_mean_size": 2.1, "mean_absolute_difference_in_changes_between_members_as_percent_of_their_mean_size": 1.4}, "PBEsol against r²SCAN": {"on_each_member's_sign": {"agree": 7, "disagree": 0}, "on_each_pair's_order": {"agree": 20, "disagree": 0, "too_close_to_tell": 1}, "mean_difference": 0.0314, "mean_absolute_difference_as_percent_of_the_mean_size": 5.6, "mean_absolute_difference_in_changes_between_members_as_percent_of_their_mean_size": 5.7}}}]}